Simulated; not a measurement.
{"formula": "Bi4Nb2O11", "space_group": "P-1", "property": "band gap", "method": {"name": "HSE06, without phonons or spin–orbit coupling, but for the values that name the coupling", "program": "dft", "known_error": "In our tests on 25 oxides of early transition metals to which it gave 2 to 4 eV, HSE06 missed the measured gap, mostly an edge of absorption, by 0.4 eV on average, and was usually too wide."}, "notes": ["HSE06's band edges were sought on its k-mesh, at points where the ground state's bands lie at or near their edges, and where its own levels pointed to a narrower gap. So a place that symmetry doesn't fix is usually taken from those bands, and is only rough.", "The change that spin–orbit coupling makes to the gap is from HSE06 made self-consistent with it.", "Coordinates of k are in the reciprocal axes of the conventional cell."], "values": {"band_gap_eV": 3.48, "gap_type": "indirect", "valence_top_at": "near k = (0.07, −0.11, 0.17)", "conduction_bottom_at": "zone-boundary point k = (0.5, 0, 0)", "least_direct_gap_eV": 3.52, "least_direct_gap_at": "Γ", "band_gap_with_spin_orbit_eV": 3.43, "least_direct_gap_with_spin_orbit_eV": 3.47}, "structure": {"cell": {"a": 6.627, "b": 7.693, "c": 9.901, "alpha": 79.13, "beta": 89.81, "gamma": 89.76}, "sites": [["Bi", "2i", 0.075, 0.0537, 0.3165], ["Bi", "2i", 0.1247, 0.551, 0.3332], ["Bi", "2i", 0.2495, 0.8715, 0.0228], ["Bi", "2i", 0.2659, 0.3763, 0.0211], ["Nb", "2i", 0.4021, 0.1932, 0.6919], ["Nb", "2i", 0.41, 0.6935, 0.6834], ["O", "2i", 0.0415, 0.0907, 0.1041], ["O", "2i", 0.1027, 0.6125, 0.1187], ["O", "2i", 0.1314, 0.6517, 0.6703], ["O", "2i", 0.1333, 0.2612, 0.6492], ["O", "2i", 0.2819, 0.8523, 0.264], ["O", "2i", 0.2804, 0.2736, 0.2618], ["O", "2i", 0.3431, 0.945, 0.7128], ["O", "2i", 0.3902, 0.1754, 0.8935], ["O", "2i", 0.4128, 0.6353, 0.9024], ["O", "2i", 0.4876, 0.4525, 0.6854], ["O", "2i", 0.4923, 0.7819, 0.5001]], "relaxed_in": "r²SCAN", "starting_structure": "a guess, made by putting other elements into another crystal's structure, and relaxing or resizing it with learned potentials"}, "ground_state": {"method": "r²SCAN", "program": "dft", "energy_above_hull_meV_per_atom": 0, "band_gap_eV": 2.68, "band_gap_with_spin_orbit_eV": 2.64, "magnetic_order": "none"}, "run_times": {"this_property": ["HSE06 single point with band energies, 2 runs (34 atoms): 38 s (8 k-points, bands at 1 k-point) and 58 s (18 k-points, bands at 2 k-points) on 16 vCPUs (AMD EPYC).", "HSE06+SOC single point with band energies (34 atoms, 8 k-points, bands at 1 k-point): 2.9 min on 32 vCPUs (AMD EPYC).", "Together these used 2.0 vCPU-hours."]}}